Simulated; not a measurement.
{"formula": "LaEu2Rh", "space_group": "Cmcm", "property": "orbital make-up of the electronic states", "method": {"name": "r²SCAN, with Löwdin's projections of the states", "program": "our DFT code", "known_error": "In our tests on 61 crystals, our DFT code and VASP agreed within 0.05 eV on a centre and 1 point on a share nine times in ten, but another choice of orbitals often changes a share by 10 to 60% of itself, and typically moves a centre by 0.1 eV, or by 0.3 for an early metal's d and 0.7 for a metal's p."}, "notes": ["Our DFT code projects the states on free atoms' orbitals, made orthogonal by Löwdin's method, and our own script averages over energy, so counts and shares are approximate.", "A shell's centre is the mean energy of the middle 80% of its filled states, over all its element's atoms, and its marks are the means around their 10% and 90% points. Its count includes its share of the bonds, so a formally empty shell has one too.", "Energies are from the Fermi level, and states are counted down to −12 eV, or −17 for La 5d and Eu 5d. A shell may have gaps between its marks, so its centre is a mean and needn't be a level. Weight in a distant band can pull a mark far out, and the centre too.", "Densities of states are of both spins, and are converged to about 5%, except beside narrow peaks and in dips. Those at the Fermi level are averaged over about 0.1 eV, so beside a steep edge they take in its tail.", "The rest of the states lies in shells that aren't named, such as most elements' outer s, or in no orbital, as between the atoms. Most metals' empty p shells aren't projected on, so their neighbours' counts and shares take in part of that weight.", "The d shells of La and Eu are wide enough to take in part of the neighbours' states, so their weight in the filled states and at the Fermi level can be too high.", "The f shell of La is empty in the free atom, so its count is mixed in from other states, and its weight in the filled states and at the Fermi level depends much on the projection.", "These states are calculated without spin–orbit coupling, which would split Eu 4f.", "The remaining notes are on the crystal's structure and ground state.", "r²SCAN puts Eu's filled 4f levels too high, which narrows the gap of a compound of divalent Eu or closes it, and its volume can be 5% too small.", "r²SCAN can choose the wrong magnetic order in a metal."], "structure": {"cell": {"a": 3.995, "b": 13.148, "c": 9.926}, "sites": [["La", "4c", 0, 0.0859, 0.25], ["Eu", "8f", 0, 0.3513, 0.0733], ["Rh", "4c", 0, 0.7225, 0.25]], "relaxed_in": "r²SCAN", "starting_structure": "a guess, made by putting other elements into another crystal's structure, and relaxing or resizing it with learned potentials"}, "values": {"filled_shells": {"La 5d": {"electrons_per_atom": 2.1, "centre_eV": -1.77, "lower_mark_eV": -3.2, "upper_mark_eV": -0.3}, "La 4f": {"electrons_per_atom": 0.2, "centre_eV": -2.06, "lower_mark_eV": -3.1, "upper_mark_eV": -0.4}, "Eu 5d": {"electrons_per_atom": 1.4, "centre_eV": -1.43, "lower_mark_eV": -2.8, "upper_mark_eV": -0.3}, "Eu 4f": {"electrons_per_atom": 6.8, "centre_eV": -0.49, "lower_mark_eV": -0.6, "upper_mark_eV": -0.4}, "Rh 4d": {"electrons_per_atom": 8.3, "centre_eV": -2.54, "lower_mark_eV": -3.1, "upper_mark_eV": -1.9}}, "states_at_the_fermi_level_per_eV_per_atom": 0.59, "mean_states_per_eV_per_atom_in_ranges_from_the_fermi_level": {"−1.5 to 0 eV": 2.93, "−0.3 to 0 eV": 0.81, "0 to 0.3 eV": 0.95, "0 to 1.5 eV": 1.21}, "shares_at_the_fermi_level_percent": {"Eu 5d": 37, "La 5d": 29, "Eu 4f": 15, "Rh 4d": 6, "La 4f": 2, "the rest": 12}, "states_at_the_fermi_level_per_eV_per_atom_of_its_element": {"La 5d": 0.68, "La 4f": 0.042, "Eu 5d": 0.43, "Eu 4f": 0.17, "Rh 4d": 0.14}}, "ground_state": {"method": "r²SCAN", "program": "our DFT code", "energy_above_hull_meV_per_atom": 0, "magnetic_order": "antiferromagnetic"}, "notes_on_the_results": {"notes": ["Within 1.5 eV of the Fermi level the density of states, per eV and atom and averaged over about 0.1 eV, is highest (12.71) at −0.50 eV. It stays above half of that from −0.62 to −0.38 eV. Within 1.5 eV of the Fermi level it is lowest (0.32) at the lower end of that range."]}, "run_times": {"this_property": ["Our DFT code, r²SCAN single point with density of states (16 atoms, 108 k-points, 595-point k-mesh for the density of states, spin-polarised): 4.6 min on 16 vCPUs (Intel Xeon)."]}}